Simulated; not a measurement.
{"material": "Pa-3 PdSb₂(100) on Pnma Ca₂GeO₄(101)", "family": "metals on semiconductors and insulators", "design": {"substrate": "Ca2GeO4", "film": "PdSb2", "fit": 1}, "method": "One abrupt interface between two stoichiometric slabs in vacuum, at 0 K, with the film strained to the substrate. Indices are on the axes of each space group's standard setting. Each crystal was relaxed beforehand in r²SCAN+rVV10 in VASP. The learned potential PET-MAD ranked its faces and endings, and with D3 chose the arrangement, and but for magnetic metals and some other magnets set the film's thinning and inner displacements and each slab's far face, which DFT holds as they are. r²SCAN+rVV10 in our DFT code (PAW, 480 eV, dipole correction) relaxed up to 6 Å on each side of the interface, and the same atoms of each slab alone, for up to three pairs of endings. The values are those of the pair with the highest work of separation less the cost of its two cuts, which is the potential's less what the bare slabs gain in DFT. Band edges are those of the unstrained bulk crystals in HSE06, plus any spin–orbit shift from r²SCAN in VASP, lined up by the atoms' potentials in each slab's middle, and followed to the interface along any field there.", "check_against_measurements": {"summary": "The barriers were compared with published measurements on 249 pairs, whatever face was measured and with a pair's two barriers related by its measured gap, and were 0.45 eV off for electrons and 0.53 for holes (root mean square), with the largest misses on wide gaps. Their differences between two substrates under one metal beat predicting none, though for electrons only narrowly without the gaps of over 5 eV, but those between two metals on one substrate didn't: they were 0.44 eV off against 0.38, though 70% of those measured at 0.2 eV or more had the right sign. The works were compared with those of 62 pairs, mostly from liquid drops on ceramics or glass and then raised by 28% (the median by which the solid metals' calculated surface energies exceed their liquids' measured surface tensions), and were 0.76 J/m² too high on average, most of all on nitrides, SiC and diamond, and their differences were worse than predicting none (1.04 against 0.54 J/m²). The dipole is unchecked. Where two metals' barriers were calculated to differ by 0.65 eV or more, the measured difference was typically a third of that, so a ranking of metals is the calculation's, and may not hold in real contacts. The 25 electron barriers that were calculated at 0.6 eV or less, with 1.5 eV or more for holes, were 0.5 eV too low on average. About a fifth of the library was added after this comparison: most of its magnets, ordered alloys and semimetals, every crystal of over 24 atoms, and those with Pr, Nd or a noble gas. Eleven electron barriers with those metals, seven of them Cr's, were then 0.77 eV off, or 0.43 without Cr on BN, which was 2.2 eV too low. Three more were stopped unfinished.", "properties": {"electron barrier": {"bar": "missed, with an error in a change of substrate of 0.63 eV, against a bar of 0.40 and 1.31 for predicting no change", "least_change_taken_as_resolved": "0.65 eV"}, "hole barrier": {"bar": "missed, with an error in a change of substrate of 0.80 eV, against a bar of 0.40 and 1.71 for predicting no change", "least_change_taken_as_resolved": "0.8 eV"}}, "failed": {"a barrier's change between two metals on one substrate": "an error of 0.44 eV, against a bar of 0.40 and 0.38 for predicting no change", "work of separation": "an error in a change of 1.04 J/m², against a bar of 0.45 and 0.54 for predicting no change"}}, "known_limit": "Against measurements of liquid metals on crystals with a gap, this method's works of separation did worse than predicting no change. They are those of ideal, clean faces, and can be many times the measured ones, above all on diamond, SiC and nitrides.", "warnings": ["Only those faces of Ca₂GeO₄ that have small cells were tried, so it may have one of lower energy.", "Nothing tests how far the two crystals would react in time, or whether this interface could be grown. Other faces, endings or oxygen contents can give very different values."], "caution": "Some of these results are doubtful; see the notes after them.", "substrate": {"formula": "Ca2GeO4", "space_group": "Pnma", "lattice_lengths_A": [11.354, 6.769, 5.237], "face": "(101)", "cells_in_the_ending": 1, "outer_planes_before_relaxing": "Ca₂, O₃ at 0.6 Å, Ca₂O at 1.3 Å, GeO₂ at 1.6 Å (the cut goes through a plane of Ca₄, and leaves it partly filled, with Ca₂)", "on_the_relaxed_bare_face": "each element's outermost atom lies at a depth of 0.0 Å for Ca, 0.3 Å for O and 1.1 Å for Ge", "hse06_gap_eV": 5.45, "r2scan_rvv10_gap_without_spin_orbit_coupling_eV": 4.23, "spin_orbit_coupling_included": true, "bare_ionisation_energy_eV": 5.49, "bare_electron_affinity_eV": 0.04}, "film": {"formula": "PdSb2", "space_group": "Pa-3", "lattice_lengths_A": [6.495, 6.495, 6.495], "face": "(100)", "cells_in_the_ending": 1, "outer_planes_before_relaxing": "Sb₂, Pd₂ at 0.8 Å, Sb₂ at 1.6 Å", "on_the_relaxed_bare_face": "each element's outermost atom lies at a depth of 0.0 Å for Sb and 1.3 Å for Pd", "note": "The lattice lengths are the unstrained crystal's, and the bare levels the strained film's.", "bare_work_function_eV": 4.18}, "fit": "2 cells of PdSb₂(100) on 1 of Ca₂GeO₄(101), with [010] along [010], in 84.6 Å² and 160 atoms; the film is strained by +4.2% and −3.7% in the plane and +0.3% along its normal", "values": {"electron_barrier_eV": 2.3, "hole_barrier_eV": 3.16, "work_of_separation_J_per_m2": 0.83, "shortest_distance_across_A": 2.05, "interface_dipole_eV": 1.85}, "standard_errors": {}, "definitions": {"electron_barrier_eV": "The substrate's conduction edge less the Fermi level.", "hole_barrier_eV": "The Fermi level less the substrate's valence edge.", "work_of_separation_J_per_m2": "The energy to part the interface into two relaxed slabs, with the film still strained.", "shortest_distance_across_A": "The shortest distance between an atom of the substrate and one of the film.", "interface_dipole_eV": "How far joining raises the film's levels against the substrate's, from where a common vacuum level puts them."}, "search": ["the learned potential PET-MAD, with D3's dispersion, relaxed 32 placings, and has a work of separation of 0.94 J/m² for this one", "Ca₂GeO₄ ends, before relaxing and in one cell of its face, in Ca₂, O₃ at 0.6 Å, Ca₂O at 1.3 Å, GeO₂ at 1.6 Å (the cut goes through a plane of Ca₄, and leaves it partly filled, with Ca₂)", "PdSb₂ ends, before relaxing and in one cell of its face, in Sb₂, Pd₂ at 0.8 Å, Sb₂ at 1.6 Å"], "other_endings": [], "bonding": "shortest distance across 2.05 Å (Sb–O, the film's atom first); contacts within 1.17 times their covalent radii and 0.7 Å of both atoms' shortest: Sb–O 2.4 per nm² at 2.05–2.20 Å, Pd–Ca 4.7 per nm² at 3.12–3.53 Å, Sb–Ca 4.7 per nm² at 3.25–3.39 Å", "structure": {"cell_A": [[6.769, 0.0, 0.0], [0.0, 12.504, 0.0], [0.0, 0.0, 44.8]], "symbols": "Ca Ca O O O O Ca Ca O O Ge O O Ge Ge O O Ge O O Ca Ca O O O O Ca Ca Ca Ca O O O O Ca Ca O O Ge O O Ge Ge O O Ge O O Ca Ca O O O O Ca Ca Ca Ca O O O O Ca Ca O O Ge O O Ge Ge O O Ge O O Ca Ca O O O O Ca Ca Ca Ca O O O O Ca Ca O O Ge O O Ge Ge O O Ge O O Ca Ca O O O O Ca Ca Sb Sb Pd Pd Sb Sb Sb Sb Pd Pd Sb Sb Sb Sb Pd Pd Sb Sb Sb Sb Pd Pd Sb Sb Sb Sb Pd Pd Sb Sb Sb Sb Pd Pd Sb Sb Sb Sb Pd Pd Sb Sb Sb Sb Pd Pd Sb Sb", "substrate_atoms": 112, "positions_from_the_learned_potential_A": [[0.32, 3.78, 6.88], [6.44, 10.45, 6.89], [3.22, 12.42, 7.2], [0.24, 0.03, 7.17], [1.69, 5.33, 7.25], [5.29, 4.87, 7.64], [5.0, 0.87, 8.09], [5.07, 7.02, 8.28], [5.12, 9.33, 8.22], [1.43, 10.27, 8.09], [1.76, 12.03, 8.03], [3.73, 2.65, 8.83], [6.49, 2.7, 8.71], [1.7, 5.99, 8.83], [5.06, 3.75, 9.01], [3.09, 7.0, 9.26], [0.32, 7.03, 9.23], [5.06, 10.13, 9.78], [5.1, 11.91, 9.74], [1.72, 0.13, 9.71], [1.73, 2.52, 9.98], [1.67, 8.89, 9.94], [1.68, 4.82, 10.18], [5.08, 4.58, 10.56], [3.64, 9.83, 10.77], [6.46, 9.8, 10.81], [0.02, 5.94, 11.36], [0.04, 12.14, 11.3], [3.38, 12.17, 11.31], [3.36, 5.93, 11.37], [3.1, 1.98, 11.91], [0.29, 1.98, 11.89], [1.69, 7.42, 12.0], [5.08, 7.03, 12.47], [5.08, 3.03, 12.62], [5.08, 9.31, 12.69], [5.08, 11.73, 12.89], [1.69, 12.33, 12.92], [1.69, 1.61, 12.92], [3.68, 4.85, 13.46], [6.48, 4.85, 13.46], [1.69, 8.16, 13.57], [5.08, 5.88, 13.84], [3.09, 9.19, 13.95], [0.29, 9.19, 13.95], [5.08, 12.43, 14.49], [5.08, 1.71, 14.49], [1.69, 2.31, 14.52], [1.69, 4.73, 14.72], [1.69, 11.01, 14.79], [1.69, 7.01, 14.93], [5.08, 6.64, 15.4], [3.68, 12.05, 15.51], [6.48, 12.05, 15.51], [0.0, 8.12, 16.08], [0.0, 1.86, 16.08], [3.38, 1.86, 16.08], [3.38, 8.12, 16.08], [3.09, 4.18, 16.65], [0.29, 4.18, 16.65], [1.69, 9.59, 16.76], [5.08, 9.23, 17.23], [5.08, 5.22, 17.37], [5.08, 11.51, 17.45], [5.08, 1.42, 17.64], [1.69, 2.02, 17.67], [1.69, 3.8, 17.67], [3.68, 7.05, 18.21], [6.48, 7.05, 18.21], [1.69, 10.36, 18.33], [5.08, 8.07, 18.59], [3.09, 11.38, 18.71], [0.29, 11.38, 18.71], [5.08, 2.12, 19.25], [5.08, 3.91, 19.25], [1.69, 4.5, 19.28], [1.69, 6.92, 19.47], [1.69, 0.7, 19.55], [1.69, 9.2, 19.69], [5.08, 8.84, 20.16], [3.69, 1.73, 20.27], [6.47, 1.75, 20.25], [0.01, 10.33, 20.83], [6.77, 4.06, 20.83], [3.38, 4.05, 20.82], [3.39, 10.31, 20.83], [3.13, 6.35, 21.32], [0.32, 6.4, 21.37], [1.72, 11.78, 21.51], [5.06, 11.38, 22.11], [5.1, 7.33, 22.12], [5.12, 1.2, 22.2], [5.07, 3.58, 22.38], [1.67, 4.26, 22.42], [1.73, 6.05, 22.38], [3.7, 9.13, 23.01], [6.51, 9.21, 22.98], [1.7, 0.06, 23.09], [5.09, 10.16, 23.38], [3.12, 1.1, 23.53], [0.37, 1.15, 23.28], [4.96, 4.29, 23.98], [5.07, 6.03, 23.97], [1.87, 6.86, 23.9], [1.67, 9.13, 24.11], [1.63, 2.91, 24.18], [1.92, 11.33, 24.33], [5.08, 10.79, 25.03], [3.51, 4.0, 24.92], [6.29, 3.65, 25.0], [3.36, 6.21, 25.4], [3.55, 12.44, 25.41], [2.57, 8.63, 37.92], [3.91, 11.75, 37.92], [4.78, 9.58, 36.61], [1.71, 0.2, 36.62], [0.54, 10.37, 36.66], [5.94, 7.25, 36.66], [2.57, 8.48, 34.93], [3.91, 11.61, 34.93], [5.0, 1.41, 34.14], [1.49, 10.79, 34.14], [0.65, 0.69, 33.31], [5.84, 10.07, 33.31], [2.41, 10.19, 31.69], [4.04, 0.78, 31.72], [4.9, 10.9, 30.92], [1.59, 1.52, 30.92], [0.6, 11.69, 30.05], [5.88, 8.55, 30.1], [2.34, 8.38, 28.31], [3.98, 11.49, 28.46], [4.96, 1.36, 27.81], [1.48, 10.81, 27.69], [0.54, 0.62, 26.78], [5.86, 9.95, 26.87], [2.57, 2.38, 37.92], [3.91, 5.5, 37.92], [4.78, 3.33, 36.61], [1.71, 6.46, 36.62], [0.54, 4.12, 36.66], [5.94, 0.99, 36.66], [2.57, 2.23, 34.93], [3.91, 5.36, 34.93], [5.0, 7.66, 34.14], [1.49, 4.54, 34.14], [0.65, 6.94, 33.31], [5.84, 3.82, 33.31], [2.44, 3.92, 31.7], [4.05, 7.07, 31.69], [4.91, 4.66, 30.91], [1.58, 7.8, 30.91], [0.62, 5.45, 30.12], [5.88, 2.27, 30.19], [2.43, 2.12, 28.38], [4.01, 5.28, 28.45], [4.87, 7.66, 27.75], [1.54, 4.55, 27.81], [0.43, 6.79, 26.84], [6.0, 3.62, 27.03]], "relaxed_positions_A": [[0.32, 3.78, 6.88], [6.44, 10.45, 6.89], [3.22, 12.42, 7.2], [0.24, 0.03, 7.17], [1.69, 5.33, 7.25], [5.29, 4.87, 7.64], [5.0, 0.87, 8.09], [5.07, 7.02, 8.28], [5.12, 9.33, 8.22], [1.43, 10.27, 8.09], [1.76, 12.03, 8.03], [3.73, 2.65, 8.83], [6.49, 2.7, 8.71], [1.7, 5.99, 8.83], [5.06, 3.75, 9.01], [3.09, 7.0, 9.26], [0.32, 7.03, 9.23], [5.06, 10.13, 9.78], [5.1, 11.91, 9.74], [1.72, 0.13, 9.71], [1.73, 2.52, 9.98], [1.67, 8.89, 9.94], [1.68, 4.82, 10.18], [5.08, 4.58, 10.56], [3.64, 9.83, 10.77], [6.46, 9.8, 10.81], [0.02, 5.94, 11.36], [0.04, 12.14, 11.3], [3.38, 12.17, 11.31], [3.36, 5.93, 11.37], [3.1, 1.98, 11.91], [0.29, 1.98, 11.89], [1.69, 7.42, 12.0], [5.08, 7.03, 12.47], [5.08, 3.03, 12.62], [5.08, 9.31, 12.69], [5.08, 11.73, 12.89], [1.69, 12.33, 12.92], [1.69, 1.61, 12.92], [3.68, 4.85, 13.46], [6.48, 4.85, 13.46], [1.69, 8.16, 13.57], [5.08, 5.88, 13.84], [3.09, 9.19, 13.95], [0.29, 9.19, 13.95], [5.08, 12.43, 14.49], [5.08, 1.71, 14.49], [1.69, 2.31, 14.52], [1.69, 4.73, 14.72], [1.69, 11.01, 14.79], [1.69, 7.01, 14.93], [5.08, 6.64, 15.4], [3.68, 12.05, 15.51], [6.48, 12.05, 15.51], [0.0, 8.12, 16.08], [0.0, 1.86, 16.08], [3.38, 1.86, 16.08], [3.38, 8.12, 16.08], [3.09, 4.18, 16.65], [0.29, 4.18, 16.65], [1.69, 9.59, 16.76], [5.08, 9.23, 17.23], [5.08, 5.22, 17.37], [5.08, 11.51, 17.45], [5.08, 1.42, 17.64], [1.69, 2.02, 17.67], [1.69, 3.8, 17.67], [3.68, 7.05, 18.21], [6.48, 7.05, 18.21], [1.69, 10.36, 18.33], [5.08, 8.07, 18.59], [3.09, 11.38, 18.71], [0.29, 11.38, 18.71], [5.08, 2.12, 19.25], [5.08, 3.91, 19.25], [1.69, 4.5, 19.28], [1.69, 6.92, 19.47], [1.69, 0.7, 19.55], [1.69, 9.2, 19.69], [5.09, 8.84, 20.16], [3.68, 1.74, 20.27], [6.48, 1.74, 20.25], [-0.0, 10.33, 20.82], [6.76, 4.06, 20.83], [3.38, 4.05, 20.83], [3.39, 10.3, 20.83], [3.11, 6.35, 21.34], [0.31, 6.39, 21.37], [1.72, 11.77, 21.49], [5.06, 11.39, 22.09], [5.1, 7.34, 22.13], [5.12, 1.2, 22.2], [5.08, 3.59, 22.39], [1.67, 4.26, 22.42], [1.71, 6.05, 22.39], [3.71, 9.14, 22.99], [6.51, 9.21, 22.95], [1.7, 0.04, 23.07], [5.09, 10.17, 23.36], [3.11, 1.09, 23.5], [0.37, 1.14, 23.26], [4.97, 4.28, 24.0], [5.04, 6.02, 23.98], [1.82, 6.86, 23.92], [1.67, 9.13, 24.08], [1.63, 2.89, 24.17], [1.91, 11.31, 24.3], [5.08, 10.8, 25.02], [3.5, 3.98, 24.91], [6.29, 3.62, 25.02], [3.31, 6.18, 25.39], [3.52, 12.41, 25.39], [2.59, 8.79, 37.92], [3.94, 11.91, 37.92], [4.8, 9.74, 36.61], [1.73, 0.36, 36.62], [0.56, 10.53, 36.65], [5.96, 7.4, 36.65], [2.59, 8.64, 34.93], [3.93, 11.77, 34.93], [5.02, 1.57, 34.14], [1.51, 10.95, 34.14], [0.67, 0.85, 33.31], [5.86, 10.23, 33.31], [2.43, 10.29, 31.69], [4.08, 0.88, 31.72], [4.92, 10.98, 30.91], [1.61, 1.6, 30.94], [0.64, 11.78, 30.04], [5.9, 8.65, 30.07], [2.35, 8.33, 28.33], [4.03, 11.35, 28.42], [4.93, 1.25, 27.84], [1.48, 10.72, 27.71], [0.51, 0.5, 26.83], [5.87, 9.82, 26.82], [2.59, 2.54, 37.92], [3.94, 5.66, 37.92], [4.8, 3.49, 36.61], [1.73, 6.62, 36.62], [0.56, 4.28, 36.65], [5.96, 1.15, 36.65], [2.59, 2.39, 34.93], [3.93, 5.52, 34.93], [5.02, 7.82, 34.14], [1.51, 4.7, 34.14], [0.67, 7.1, 33.31], [5.86, 3.98, 33.31], [2.45, 4.03, 31.67], [4.09, 7.16, 31.68], [4.94, 4.74, 30.89], [1.6, 7.89, 30.94], [0.63, 5.57, 30.09], [5.91, 2.35, 30.17], [2.43, 2.01, 28.36], [4.04, 5.15, 28.42], [4.83, 7.56, 27.77], [1.56, 4.42, 27.85], [0.4, 6.63, 27.03], [6.01, 3.46, 27.04]], "largest_force_eV_per_A": 0.05}, "notes_on_the_results": {"warnings": ["Ca₂GeO₄'s bare levels, and so the dipole, are those of its partly filled plane, and may be far from a real surface's. So may the line-up, where the crystals hardly bond.", "Alone, the slab of PdSb₂ has rearranged, moving an atom of Sb by 1.4 Å. Its bare levels are that slab's, and the work is measured against it."]}, "run_times": ["structure search with the learned potential PET-MAD and D3 (160 atoms): 426 s on 16 vCPUs (AMD EPYC).", "r²SCAN+rVV10 potentials and edges of a bulk crystal in our DFT code (28 atoms): 8 s on 16 vCPUs (AMD EPYC).", "HSE06 band edges of a bulk crystal in our DFT code (28 atoms): 22 s on 60 vCPUs (AMD EPYC).", "r²SCAN+rVV10 relaxation of a slab in our DFT code, 3 runs (48 to 160 atoms): 80 to 934 s each on 16 vCPUs (AMD EPYC, Intel Xeon).", "r²SCAN+rVV10 single point of a slab in our DFT code (160 atoms): 471 s on 60 vCPUs (AMD EPYC).", "r²SCAN+rVV10 single point of a slab in our DFT code, 2 runs (48 to 112 atoms): 147 to 484 s each on 16 vCPUs (Intel Xeon)."]}